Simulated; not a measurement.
{"series": "Diffusion of Ge along the Σ7 (321)[-111] symmetric tilt boundary of metals", "what_changes": "the host", "about": "These values are gathered from the members' own records, and the series may have further members that aren't given here. A pair of members is compared in the methods that have both. The methods disagree on it if two put it in opposite orders, each by more than any stated margin, and it's otherwise too close to tell if one is within that margin. Signs are counted likewise. A percentage is null where the mean size is within the margin. Agreement between methods doesn't show that they're right.", "quantities": [{"quantity": "activation energy in the easiest direction, in eV", "methods_and_checks": ["r²SCAN forms and saddles in the DFT code, from a learned potential's search, with the other methods as single points on those structures, scaled to their own lattices. They're at 0 K, with one defect in a small periodic cell. Each activation energy counts from the lowest state in its own cell, so a boundary that binds the mover can have a higher one than the crystal and still carry more. H, B, C, N and O were made to travel only as interstitials. This sort missed its lab check, of activation energies in metals. Differences between guests in one metal were off by 0.41 eV, or 148% of their measured size. Differences between metals' self-diffusion were off by 0.50 eV, or 54% of their measured size. Most guests' measurements are of the triple product, which includes segregation, and were compared with the route's top over the guest in the perfect crystal. The median of three of our higher-energy boundaries stood for a polycrystal. Each was taken in its easiest direction, though a real polycrystal needs the harder ones too."], "members": [{"member": "Al (fcc)", "r²SCAN": 0.86, "PBEsol": 0.85, "RPBE": 0.73}, {"member": "Au (fcc)", "r²SCAN": 0.7, "PBEsol": 0.94, "RPBE": 0.58}], "agreement": {"margin": 0.05, "all methods": {"on_each_member's_sign": {"agree": 2, "disagree": 0}, "on_each_pair's_order": {"agree": 0, "disagree": 1}}, "PBEsol against r²SCAN": {"on_each_member's_sign": {"agree": 2, "disagree": 0}, "on_each_pair's_order": {"agree": 0, "disagree": 1}, "mean_difference": 0.115, "mean_absolute_difference_as_percent_of_the_mean_size": 16.0, "mean_absolute_difference_in_changes_between_members_as_percent_of_their_mean_size": 156.2}, "RPBE against r²SCAN": {"on_each_member's_sign": {"agree": 2, "disagree": 0}, "on_each_pair's_order": {"agree": 1, "disagree": 0}, "mean_difference": -0.125, "mean_absolute_difference_as_percent_of_the_mean_size": 16.0, "mean_absolute_difference_in_changes_between_members_as_percent_of_their_mean_size": 6.3}}}, {"quantity": "segregation energy of the lowest state, in eV (negative where it's bound)", "methods_and_checks": ["r²SCAN forms and saddles in the DFT code, from a learned potential's search, with the other methods as single points on those structures, scaled to their own lattices. They're at 0 K, with one defect in a small periodic cell. Each activation energy counts from the lowest state in its own cell, so a boundary that binds the mover can have a higher one than the crystal and still carry more. H, B, C, N and O were made to travel only as interstitials. This sort missed its lab check, of activation energies in metals. Differences between guests in one metal were off by 0.41 eV, or 148% of their measured size. Differences between metals' self-diffusion were off by 0.50 eV, or 54% of their measured size. Most guests' measurements are of the triple product, which includes segregation, and were compared with the route's top over the guest in the perfect crystal. The median of three of our higher-energy boundaries stood for a polycrystal. Each was taken in its easiest direction, though a real polycrystal needs the harder ones too."], "members": [{"member": "Al (fcc)", "r²SCAN": -0.4, "PBEsol": -0.27, "RPBE": -0.26}, {"member": "Au (fcc)", "r²SCAN": -0.59, "PBEsol": -0.62, "RPBE": -0.43}], "agreement": {"margin": 0.05, "all methods": {"on_each_member's_sign": {"agree": 2, "disagree": 0}, "on_each_pair's_order": {"agree": 1, "disagree": 0}}, "PBEsol against r²SCAN": {"on_each_member's_sign": {"agree": 2, "disagree": 0}, "on_each_pair's_order": {"agree": 1, "disagree": 0}, "mean_difference": 0.05, "mean_absolute_difference_as_percent_of_the_mean_size": 16.2, "mean_absolute_difference_in_changes_between_members_as_percent_of_their_mean_size": 84.2}, "RPBE against r²SCAN": {"on_each_member's_sign": {"agree": 2, "disagree": 0}, "on_each_pair's_order": {"agree": 1, "disagree": 0}, "mean_difference": 0.15, "mean_absolute_difference_as_percent_of_the_mean_size": 30.3, "mean_absolute_difference_in_changes_between_members_as_percent_of_their_mean_size": 10.5}}}, {"quantity": "activation energy in the easiest direction less the perfect crystal's, in eV", "methods_and_checks": ["r²SCAN forms and saddles in the DFT code, from a learned potential's search, with the other methods as single points on those structures, scaled to their own lattices. They're at 0 K, with one defect in a small periodic cell. Each activation energy counts from the lowest state in its own cell, so a boundary that binds the mover can have a higher one than the crystal and still carry more. H, B, C, N and O were made to travel only as interstitials. This sort missed its lab check, of activation energies in metals. Differences between guests in one metal were off by 0.41 eV, or 148% of their measured size. Differences between metals' self-diffusion were off by 0.50 eV, or 54% of their measured size. Most guests' measurements are of the triple product, which includes segregation, and were compared with the route's top over the guest in the perfect crystal. The median of three of our higher-energy boundaries stood for a polycrystal. Each was taken in its easiest direction, though a real polycrystal needs the harder ones too."], "members": [{"member": "Al (fcc)", "r²SCAN": -0.5, "PBEsol": -0.44, "RPBE": -0.41}, {"member": "Au (fcc)", "r²SCAN": 0.04, "PBEsol": -0.08, "RPBE": 0.0}], "agreement": {"margin": 0.05, "all methods": {"on_each_member's_sign": {"agree": 1, "disagree": 0, "too_close_to_tell": 1}, "on_each_pair's_order": {"agree": 1, "disagree": 0}}, "PBEsol against r²SCAN": {"on_each_member's_sign": {"agree": 1, "disagree": 0, "too_close_to_tell": 1}, "on_each_pair's_order": {"agree": 1, "disagree": 0}, "mean_difference": -0.03, "mean_absolute_difference_as_percent_of_the_mean_size": 33.3, "mean_absolute_difference_in_changes_between_members_as_percent_of_their_mean_size": 33.3}, "RPBE against r²SCAN": {"on_each_member's_sign": {"agree": 1, "disagree": 0, "too_close_to_tell": 1}, "on_each_pair's_order": {"agree": 1, "disagree": 0}, "mean_difference": 0.025, "mean_absolute_difference_as_percent_of_the_mean_size": 24.1, "mean_absolute_difference_in_changes_between_members_as_percent_of_their_mean_size": 24.1}}}, {"quantity": "activation energy of that mover's dilute flux in the easiest direction less the perfect crystal's, in eV (with the segregation energy counted)", "methods_and_checks": ["r²SCAN forms and saddles in the DFT code, from a learned potential's search, with the other methods as single points on those structures, scaled to their own lattices. They're at 0 K, with one defect in a small periodic cell. Each activation energy counts from the lowest state in its own cell, so a boundary that binds the mover can have a higher one than the crystal and still carry more. H, B, C, N and O were made to travel only as interstitials. This sort missed its lab check, of activation energies in metals. Differences between guests in one metal were off by 0.41 eV, or 148% of their measured size. Differences between metals' self-diffusion were off by 0.50 eV, or 54% of their measured size. Most guests' measurements are of the triple product, which includes segregation, and were compared with the route's top over the guest in the perfect crystal. The median of three of our higher-energy boundaries stood for a polycrystal. Each was taken in its easiest direction, though a real polycrystal needs the harder ones too."], "members": [{"member": "Al (fcc)", "r²SCAN": -0.9, "PBEsol": -0.71, "RPBE": -0.67}, {"member": "Au (fcc)", "r²SCAN": -0.55, "PBEsol": -0.7, "RPBE": -0.43}], "agreement": {"margin": 0.05, "all methods": {"on_each_member's_sign": {"agree": 2, "disagree": 0}, "on_each_pair's_order": {"agree": 0, "disagree": 0, "too_close_to_tell": 1}}, "PBEsol against r²SCAN": {"on_each_member's_sign": {"agree": 2, "disagree": 0}, "on_each_pair's_order": {"agree": 0, "disagree": 0, "too_close_to_tell": 1}, "mean_difference": 0.02, "mean_absolute_difference_as_percent_of_the_mean_size": 23.4, "mean_absolute_difference_in_changes_between_members_as_percent_of_their_mean_size": 97.1}, "RPBE against r²SCAN": {"on_each_member's_sign": {"agree": 2, "disagree": 0}, "on_each_pair's_order": {"agree": 1, "disagree": 0}, "mean_difference": 0.175, "mean_absolute_difference_as_percent_of_the_mean_size": 24.1, "mean_absolute_difference_in_changes_between_members_as_percent_of_their_mean_size": 31.4}}}]}